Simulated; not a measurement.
{"series": "Local modes of Si_Zr–Si_Zr in monoclinic ZrO₂, by charge", "what_changes": "the charge", "about": "These values are gathered from the members' own records, and the series may have further members that aren't given here. A pair of members is compared in the methods that have both. The methods disagree on it if two put it in opposite orders, each by more than any stated margin, and it's otherwise too close to tell if one is within that margin. Signs are counted likewise. A percentage is null where the mean size is within the margin. Agreement between methods doesn't show that they're right.", "quantities": [{"quantity": "the harmonic wavenumber of the highest local vibrational mode of the defect's light atoms and their neighbours, in cm⁻¹", "methods_and_checks": ["Plane-wave PAW DFT in VASP, by finite displacements, in cells of 64 to 224 sites. Each method relaxes the defect itself, on one fixed lattice. A mode counts as local only outside the host's phonon bands, so a defect with none may still vibrate faster than one whose mode lies in a gap between them. Another method's value is for the mode that is highest in r²SCAN, though it may not be that method's own highest. It's r²SCAN's value times their ratio, which may be from a smaller cell or fewer k-points. A small v is a vacancy. For modes of heavier atoms, r²SCAN passed a check against 45 measured lines in semiconductors, with none in an oxide. It found no mode for one. Its harmonic values of the rest were 2.0% off on average and 9% at worst, and its changes between defects in one host were 8% off, with the right sign in 269 of the 270 that were over 3%. HSE06 was about 2% off, and PBEsol and RPBE 3 to 4% too low."], "members": [{"member": "0", "note": "In r²SCAN it lies 13% above the host's phonon bands. The light atom with the largest share is Si (43%), which is nearest to O at 1.65 Å and O at 1.65 Å.", "r²SCAN": 907.0, "HSE06": 931.0, "PBEsol": 880.0, "RPBE": 865.0}, {"member": "+1", "note": "In r²SCAN it lies 14% above the host's phonon bands. The light atom with the largest share is Si (33%), which is nearest to O at 1.63 Å and O at 1.65 Å.", "r²SCAN": 920.0, "HSE06": 932.0, "PBEsol": 890.0, "RPBE": 898.0}], "agreement": {"margin": 10.0, "all methods": {"on_each_member's_sign": {"agree": 2, "disagree": 0}, "on_each_pair's_order": {"agree": 0, "disagree": 0, "too_close_to_tell": 1}}, "HSE06 against r²SCAN": {"on_each_member's_sign": {"agree": 2, "disagree": 0}, "on_each_pair's_order": {"agree": 0, "disagree": 0, "too_close_to_tell": 1}, "mean_difference": 18.0, "mean_absolute_difference_as_percent_of_the_mean_size": 2.0, "mean_absolute_difference_in_changes_between_members_as_percent_of_their_mean_size": 92.3}, "PBEsol against r²SCAN": {"on_each_member's_sign": {"agree": 2, "disagree": 0}, "on_each_pair's_order": {"agree": 0, "disagree": 0, "too_close_to_tell": 1}, "mean_difference": -28.5, "mean_absolute_difference_as_percent_of_the_mean_size": 3.1, "mean_absolute_difference_in_changes_between_members_as_percent_of_their_mean_size": 23.1}, "RPBE against r²SCAN": {"on_each_member's_sign": {"agree": 2, "disagree": 0}, "on_each_pair's_order": {"agree": 1, "disagree": 0}, "mean_difference": -32.0, "mean_absolute_difference_as_percent_of_the_mean_size": 3.5, "mean_absolute_difference_in_changes_between_members_as_percent_of_their_mean_size": 153.8}}}]}